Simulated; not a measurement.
{"material": "amorphous La₄₉Si₃₉Al₁₂ oxynitride with 31% N", "family": "silicate, aluminate and oxynitride glasses", "design": {"Al": 12, "Mg": 0, "Sr": 0, "La": 49, "Y": 0, "Sc": 0, "Ta": 0, "Ti": 0, "nitrogen": 31}, "nominal_atomic_percent": {"La": 19.86, "Si": 15.8, "Al": 4.86, "O": 41.04, "N": 18.44}, "method": "One small cell of this glass, which a learned potential quenched from the melt. r²SCAN in the DFT code relaxed the atoms without spin, in a cell whose volume the potential had set, and HSE06 was run on the result. A gap lies between a cell's highest filled and lowest empty levels at Γ, so tail and defect states count. The formation energy is from the elements' crystals and O₂ and N₂ molecules, with no correction. The quench is many orders of magnitude faster than any real melt's, and the glass has no hydrogen or pores, so a deposited film may be denser or lighter. This composition may crystallise, unmix or lose nitrogen when it is really melted.", "check_against_measurements": "None of these values has been checked against measurements.", "atoms_in_the_cell": {"Al": 3, "La": 16, "N": 15, "O": 32, "Si": 13}, "shows_crystalline_order": false, "formation_energy_ev_per_atom": -2.708, "r2scan_gap_ev": 3.347, "hse06_gap_ev": 4.259, "relaxation": {"converged": true, "steps": 6, "energy_change_ev": -0.157, "largest_force_left_ev_per_angstrom": 0.033}, "structure_from_the_learned_potential": {"cubic_cell_side_angstrom": 10.515, "positions_angstrom": {"Al": [[1.16, 7.776, 5.968], [8.199, 7.942, 1.781], [3.001, 4.38, 2.782]], "La": [[4.472, 1.805, 5.549], [6.228, 4.582, 7.672], [7.666, 2.771, 4.56], [0.47, 2.323, 10.38], [2.247, 5.121, 7.229], [4.444, 8.595, 7.259], [8.594, 8.992, 6.224], [5.487, 6.214, 1.263], [9.8, 5.83, 9.96], [5.787, 9.238, 3.619], [1.272, 8.986, 1.106], [10.515, 6.031, 3.422], [0.841, 2.132, 3.962], [1.178, 0.498, 7.298], [7.535, 1.14, 8.592], [4.94, 1.98, 1.669]], "N": [[10.493, 6.839, 7.318], [8.594, 6.757, 5.371], [5.459, 7.878, 9.376], [9.845, 1.985, 8.409], [4.037, 5.782, 3.6], [2.081, 8.405, 7.47], [1.807, 6.368, 5.067], [7.812, 6.57, 8.137], [3.313, 8.68, 4.304], [4.787, 0.199, 10.238], [1.464, 4.452, 9.671], [6.382, 4.957, 4.984], [9.01, 4.374, 7.025], [0.503, 9.212, 5.045], [7.106, 7.036, 2.986]], "O": [[5.902, 1.179, 3.644], [1.941, 0.488, 9.655], [2.017, 7.091, 2.464], [6.98, 3.306, 9.596], [6.495, 3.833, 1.606], [9.11, 3.838, 0.63], [3.504, 2.764, 3.322], [6.269, 9.498, 5.865], [9.965, 0.304, 0.77], [8.583, 4.718, 3.634], [7.644, 1.56, 0.854], [9.841, 7.366, 1.678], [3.425, 2.487, 10.098], [9.179, 1.529, 2.995], [6.508, 2.309, 6.788], [9.549, 1.926, 5.722], [1.675, 0.062, 2.909], [3.608, 4.506, 1.085], [7.724, 7.404, 0.135], [2.414, 0.628, 5.231], [4.118, 4.785, 8.97], [4.565, 6.459, 6.352], [3.687, 0.929, 7.779], [1.053, 3.147, 6.538], [7.982, 9.693, 2.158], [7.571, 9.291, 8.536], [1.25, 4.123, 2.827], [5.274, 8.59, 1.462], [4.041, 4.067, 5.912], [0.52, 7.729, 9.809], [10.149, 9.447, 7.992], [3.151, 8.522, 10.478]], "Si": [[8.974, 6.063, 6.908], [8.725, 0.588, 1.756], [7.145, 7.823, 9.127], [9.95, 2.964, 7.006], [0.601, 8.148, 8.273], [1.97, 9.783, 4.329], [2.847, 7.058, 3.879], [4.687, 8.993, 10.483], [3.078, 4.158, 10.056], [3.509, 0.939, 9.41], [7.61, 3.246, 0.582], [4.756, 5.362, 5.124], [7.576, 5.934, 4.23]]}}, "structure_relaxed_by_dft": {"cubic_cell_side_angstrom": 10.515, "positions_angstrom": {"Al": [[1.181, 7.814, 5.963], [8.196, 7.934, 1.78], [3.011, 4.386, 2.784]], "La": [[4.462, 1.837, 5.553], [6.236, 4.597, 7.679], [7.666, 2.766, 4.532], [0.473, 2.313, 10.396], [2.246, 5.182, 7.233], [4.455, 8.619, 7.277], [8.617, 8.987, 6.186], [5.48, 6.217, 1.25], [9.78, 5.815, 9.927], [5.759, 9.173, 3.672], [1.252, 8.967, 1.098], [0.013, 6.034, 3.447], [0.839, 2.106, 3.966], [1.194, 0.474, 7.29], [7.57, 1.144, 8.556], [4.939, 1.927, 1.676]], "N": [[10.478, 6.874, 7.276], [8.583, 6.759, 5.342], [5.461, 7.84, 9.409], [9.869, 2.013, 8.39], [4.036, 5.811, 3.593], [2.073, 8.421, 7.495], [1.81, 6.388, 5.073], [7.805, 6.588, 8.124], [3.341, 8.693, 4.344], [4.749, 0.157, 10.239], [1.465, 4.441, 9.655], [6.381, 4.937, 4.988], [8.997, 4.397, 7.022], [0.538, 9.271, 5.053], [7.091, 7.003, 2.965]], "O": [[5.848, 1.14, 3.671], [1.929, 0.497, 9.656], [2.003, 7.138, 2.499], [6.983, 3.279, 9.597], [6.51, 3.779, 1.616], [9.1, 3.831, 0.623], [3.544, 2.786, 3.327], [6.301, 9.494, 5.875], [9.98, 0.268, 0.796], [8.586, 4.703, 3.642], [7.66, 1.528, 0.843], [9.848, 7.391, 1.71], [3.425, 2.48, 10.124], [9.163, 1.485, 3.009], [6.506, 2.323, 6.773], [9.528, 1.953, 5.733], [1.738, 0.074, 2.889], [3.605, 4.52, 1.084], [7.747, 7.395, 0.132], [2.448, 0.65, 5.226], [4.12, 4.763, 8.963], [4.608, 6.498, 6.314], [3.683, 0.93, 7.786], [1.042, 3.197, 6.496], [7.973, 9.68, 2.172], [7.522, 9.31, 8.544], [1.27, 4.093, 2.843], [5.235, 8.578, 1.476], [4.035, 4.099, 5.91], [0.476, 7.714, 9.796], [10.134, 9.463, 7.995], [3.126, 8.472, 10.465]], "Si": [[8.971, 6.08, 6.887], [8.731, 0.555, 1.757], [7.145, 7.83, 9.137], [9.957, 3.008, 6.994], [0.58, 8.157, 8.268], [2.007, 9.808, 4.323], [2.85, 7.082, 3.895], [4.649, 8.956, 10.494], [3.078, 4.156, 10.053], [3.498, 0.936, 9.418], [7.618, 3.211, 0.579], [4.766, 5.374, 5.11], [7.567, 5.912, 4.218]]}}, "run_times": ["a learned potential's quench at 7 K/ps in LAMMPS, 4 melts to a run, 4 runs (400 to 402 atoms): 2,794 to 3,921 s each on 4 vCPUs (AMD EPYC, Intel Xeon).", "a learned potential's quench of 6 small cells in LAMMPS (79 atoms): 232 s on 4 vCPUs (AMD EPYC).", "r²SCAN relaxation, 6 runs (79 atoms): 39 to 70 s each on 16 vCPUs (AMD EPYC, Intel Xeon).", "r²SCAN single point, 6 runs (79 atoms): 7 to 19 s each on 16 vCPUs (AMD EPYC, Intel Xeon).", "HSE06 single point, 6 runs (79 atoms): 16 to 37 s each on 16 vCPUs (AMD EPYC, Intel Xeon)."]}